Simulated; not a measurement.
{"material": "Pm-3n W(100) on C2/c NdB₃O₆(10-1)", "family": "metals on semiconductors and insulators", "design": {"substrate": "NdB3O6", "film": "W Pm-3n", "fit": 1}, "method": "One abrupt interface between two stoichiometric slabs in vacuum, at 0 K, with the film strained to the substrate. Indices are on the axes of each space group's standard setting. Each crystal was relaxed beforehand in r²SCAN+rVV10 in VASP. The learned potential PET-MAD ranked its faces and endings, and with D3 chose the arrangement, and but for magnetic metals and some other magnets set the film's thinning and inner displacements and each slab's far face, which DFT holds as they are. r²SCAN+rVV10 in our DFT code (PAW, 480 eV, dipole correction) relaxed up to 6 Å on each side of the interface, and the same atoms of each slab alone, for up to three pairs of endings. The values are those of the pair with the highest work of separation less the cost of its two cuts, which is the potential's less what the bare slabs gain in DFT. Band edges are those of the unstrained bulk crystals in HSE06, plus any spin–orbit shift from r²SCAN in VASP, lined up by the atoms' potentials in each slab's middle, and followed to the interface along any field there.", "check_against_measurements": {"summary": "The barriers were compared with published measurements on 249 pairs, whatever face was measured and with a pair's two barriers related by its measured gap, and were 0.45 eV off for electrons and 0.53 for holes (root mean square), with the largest misses on wide gaps. Their differences between two substrates under one metal beat predicting none, though for electrons only narrowly without the gaps of over 5 eV, but those between two metals on one substrate didn't: they were 0.44 eV off against 0.38, though 70% of those measured at 0.2 eV or more had the right sign. The works were compared with those of 62 pairs, mostly from liquid drops on ceramics or glass and then raised by 28% (the median by which the solid metals' calculated surface energies exceed their liquids' measured surface tensions), and were 0.76 J/m² too high on average, most of all on nitrides, SiC and diamond, and their differences were worse than predicting none (1.04 against 0.54 J/m²). The dipole is unchecked. Where two metals' barriers were calculated to differ by 0.65 eV or more, the measured difference was typically a third of that, so a ranking of metals is the calculation's, and may not hold in real contacts. The 25 electron barriers that were calculated at 0.6 eV or less, with 1.5 eV or more for holes, were 0.5 eV too low on average. About a fifth of the library was added after this comparison: most of its magnets, ordered alloys and semimetals, every crystal of over 24 atoms, and those with Pr, Nd or a noble gas. Eleven electron barriers with those metals, seven of them Cr's, were then 0.77 eV off, or 0.43 without Cr on BN, which was 2.2 eV too low. Three more were stopped unfinished.", "properties": {"electron barrier": {"bar": "missed, with an error in a change of substrate of 0.63 eV, against a bar of 0.40 and 1.31 for predicting no change", "least_change_taken_as_resolved": "0.65 eV"}, "hole barrier": {"bar": "missed, with an error in a change of substrate of 0.80 eV, against a bar of 0.40 and 1.71 for predicting no change", "least_change_taken_as_resolved": "0.8 eV"}}, "failed": {"a barrier's change between two metals on one substrate": "an error of 0.44 eV, against a bar of 0.40 and 0.38 for predicting no change", "work of separation": "an error in a change of 1.04 J/m², against a bar of 0.45 and 0.54 for predicting no change"}}, "known_limit": "Against measurements of liquid metals on crystals with a gap, this method's works of separation did worse than predicting no change. They are those of ideal, clean faces, and can be many times the measured ones, above all on diamond, SiC and nitrides.", "warnings": ["The 4f electrons of Nd are held in the core, as for a trivalent atom, by pslibrary's PAW files with an added f projector that was set by agreement with VASP.", "In real NdB₃O₆, 4f levels can lie inside this gap, which may then be narrower by half an eV or more, and neither code has them.", "Nothing tests how far the two crystals would react in time, or whether this interface could be grown. Other faces, endings or oxygen contents can give very different values."], "substrate": {"formula": "NdB3O6", "space_group": "C2/c", "lattice_lengths_A": [9.736, 8.083, 6.314], "face": "(10-1)", "cells_in_the_ending": 1, "outer_planes_before_relaxing": "B₂O₄, O₂ at 0.6 Å, Nd₂B₂ at 0.9 Å, O₂ at 1.2 Å", "on_the_relaxed_bare_face": "each element's outermost atom lies at a depth of 0.0 Å for O, 0.1 Å for B and 0.9 Å for Nd", "hse06_gap_eV": 7.45, "r2scan_rvv10_gap_without_spin_orbit_coupling_eV": 6.28, "spin_orbit_coupling_included": true, "bare_ionisation_energy_eV": 7.73, "bare_electron_affinity_eV": 0.28}, "film": {"formula": "W", "space_group": "Pm-3n", "lattice_lengths_A": [5.037, 5.037, 5.037], "face": "(100)", "cells_in_the_ending": 1, "outer_planes_before_relaxing": "W₃, W at 1.3 Å, W₃ at 2.5 Å", "note": "The lattice lengths are the unstrained crystal's, and the bare levels the strained film's.", "bare_work_function_eV": 5.1}, "fit": "5 cells of W(100) on 2 of NdB₃O₆(10-1), with [02-1] along [1-11], in 127.4 Å² and 340 atoms; the film is strained by +1.5% and −1.0% in the plane and +0.0% along its normal", "values": {"electron_barrier_eV": 3.05, "hole_barrier_eV": 4.4, "work_of_separation_J_per_m2": 1.35, "shortest_distance_across_A": 2.15, "interface_dipole_eV": 1.77}, "standard_errors": {}, "definitions": {"electron_barrier_eV": "The substrate's conduction edge less the Fermi level.", "hole_barrier_eV": "The Fermi level less the substrate's valence edge.", "work_of_separation_J_per_m2": "The energy to part the interface into two relaxed slabs, with the film still strained.", "shortest_distance_across_A": "The shortest distance between an atom of the substrate and one of the film.", "interface_dipole_eV": "How far joining raises the film's levels against the substrate's, from where a common vacuum level puts them."}, "search": ["the learned potential PET-MAD, with D3's dispersion, relaxed 32 placings of 2 pairs of endings, and has a work of separation of 1.34 J/m² for this one", "NdB₃O₆ ends, before relaxing and in one cell of its face, in B₂O₄, O₂ at 0.6 Å, Nd₂B₂ at 0.9 Å, O₂ at 1.2 Å", "W ends, before relaxing and in one cell of its face, in W₃, W at 1.3 Å, W₃ at 2.5 Å", "the potential has no spin, and was given La in place of Nd"], "other_endings": ["in the same DFT with W ending in W, W₃ at 1.3 Å, W at 2.5 Å, which ranks 0.28 J/m² behind: electron barrier 3.16 eV, hole barrier 4.29 eV, dipole +1.01 eV and work of separation 1.03 J/m², with a bare work function of 4.45 eV for W and W–O nearest across (its joined cell's furthest atom, of O, moved 0.65 Å)"], "bonding": "shortest distance across 2.15 Å (W–O, the film's atom first); contacts within 1.17 times their covalent radii and 0.7 Å of both atoms' shortest: W–O 11.0 per nm² at 2.15–2.40 Å, W–B 10.2 per nm² at 2.42–2.87 Å, W–Nd 1.6 per nm² at 3.57–3.84 Å", "structure": {"cell_A": [[7.883, 8.082, 0.0], [-7.883, 8.082, 0.0], [0.0, 0.0, 44.8]], "symbols": "O O O O B B O O Nd Nd B B O O B B O O O O O O O O B B O O Nd Nd B B O O B B O O O O O O O O B B O O Nd Nd B B O O B B O O O O O O O O B B O O Nd Nd B B O O B B O O O O O O O O B B O O Nd Nd B B O O B B O O O O O O O O B B O O Nd Nd B B O O B B O O O O O O O O B B O O Nd Nd B B O O B B O O O O O O O O B B O O Nd Nd B B O O B B O O O O O O O O B B O O Nd Nd B B O O B B O O O O O O O O B B O O Nd Nd B B O O B B O O O O O O O O B B O O Nd Nd B B O O B B O O O O O O O O B B O O Nd Nd B B O O B B O O O O W W W W W W W W W W W W W W W W W W W W W W W W W W W W W W W W W W W W W W W W W W W W W W W W W W W W W W W W W W W W W W W W W W W W W W W W W W W W W W W W W W W W W W W W W W W W W W W W W W W W", "substrate_atoms": 240, "positions_from_the_learned_potential_A": [[-4.47, 11.34, 6.94], [-0.53, 8.87, 6.94], [-2.18, 10.6, 6.91], [-6.13, 9.61, 6.91], [-3.09, 11.61, 7.01], [-7.03, 8.6, 7.01], [1.14, 7.27, 7.17], [-2.81, 12.94, 7.16], [2.7, 5.58, 7.81], [-1.25, 14.62, 7.81], [-5.24, 10.36, 7.71], [-1.3, 9.85, 7.71], [0.3, 4.73, 7.95], [4.25, 7.38, 7.95], [-3.42, 8.63, 8.39], [0.52, 3.49, 8.39], [-4.38, 9.59, 8.62], [-0.43, 10.61, 8.62], [-2.09, 8.96, 8.69], [1.86, 3.16, 8.69], [-0.24, 15.25, 10.1], [3.7, 4.95, 10.1], [2.05, 6.54, 10.13], [-1.89, 13.66, 10.13], [1.1, 7.53, 10.34], [-2.84, 12.68, 10.34], [-2.61, 11.43, 10.7], [-6.55, 8.77, 10.69], [-1.04, 9.68, 10.95], [-4.98, 10.53, 10.94], [-1.03, 14.39, 11.03], [2.92, 5.82, 11.03], [-3.39, 8.77, 11.3], [0.55, 3.35, 11.3], [0.79, 4.59, 11.71], [4.73, 7.54, 11.7], [-0.16, 13.65, 11.92], [3.78, 6.56, 11.92], [2.14, 4.93, 11.95], [6.08, 7.19, 11.95], [-3.97, 11.23, 13.27], [-0.03, 8.97, 13.27], [-1.67, 10.6, 13.3], [-5.61, 9.61, 13.3], [-2.62, 11.59, 13.49], [-6.56, 8.62, 13.49], [1.55, 7.36, 13.86], [-2.39, 12.84, 13.86], [3.14, 5.63, 14.18], [-0.8, 14.57, 14.18], [-4.74, 10.34, 14.18], [-0.8, 9.86, 14.18], [0.79, 4.76, 14.51], [4.73, 7.36, 14.51], [-2.92, 8.62, 14.88], [1.02, 3.51, 14.88], [-3.87, 9.61, 15.07], [0.07, 2.52, 15.07], [-1.57, 8.97, 15.1], [2.37, 3.15, 15.1], [0.2, 7.19, 16.42], [4.14, 4.93, 16.42], [2.5, 6.56, 16.44], [-1.44, 13.65, 16.44], [1.55, 7.55, 16.64], [-2.39, 12.66, 16.64], [-2.17, 11.41, 17.01], [-6.11, 8.8, 17.01], [-0.57, 9.68, 17.33], [-4.51, 10.53, 17.33], [-0.57, 14.39, 17.33], [3.37, 5.82, 17.33], [-2.92, 8.8, 17.66], [1.02, 3.32, 17.66], [1.25, 4.58, 18.03], [5.19, 7.55, 18.03], [0.3, 5.56, 18.22], [4.24, 6.56, 18.22], [2.6, 4.93, 18.25], [6.54, 7.19, 18.25], [-3.52, 11.22, 19.77], [0.41, 0.89, 19.74], [-1.23, 10.58, 19.74], [-5.2, 9.64, 19.79], [-2.17, 11.56, 19.94], [-6.13, 8.64, 19.98], [2.01, 7.38, 20.36], [-1.92, 12.83, 20.26], [3.62, 5.64, 20.56], [-0.33, 14.54, 20.57], [-4.3, 10.34, 20.66], [-0.35, 9.87, 20.61], [1.29, 4.7, 20.71], [5.23, 7.38, 20.88], [-2.48, 8.63, 21.24], [1.49, 3.51, 21.22], [-3.44, 9.57, 21.54], [0.52, 2.56, 21.48], [-1.15, 8.98, 21.54], [2.82, 3.16, 21.61], [0.49, 7.11, 23.01], [4.79, 5.21, 23.0], [2.73, 6.31, 22.93], [-0.7, 13.31, 22.89], [1.88, 7.37, 23.11], [-1.88, 12.62, 23.17], [-1.85, 11.32, 23.52], [-5.72, 8.81, 23.4], [-0.09, 9.59, 23.75], [-4.07, 10.42, 23.85], [-0.16, 14.18, 23.9], [3.77, 5.84, 23.83], [-2.06, 8.79, 25.1], [1.48, 3.17, 25.09], [1.84, 4.58, 25.23], [5.56, 7.44, 24.95], [0.84, 5.5, 24.76], [4.22, 6.99, 24.64], [3.23, 4.74, 24.72], [-1.28, 14.56, 24.81], [3.42, 11.34, 6.94], [-0.53, 0.78, 6.94], [-2.18, 2.52, 6.91], [1.75, 9.61, 6.91], [-3.09, 3.52, 7.01], [0.85, 8.6, 7.01], [-6.75, 7.27, 7.17], [-2.81, 4.85, 7.16], [-5.19, 5.58, 7.81], [-1.25, 6.54, 7.81], [2.64, 10.36, 7.71], [-1.3, 1.77, 7.71], [0.3, 12.82, 7.95], [-3.64, 7.38, 7.95], [4.46, 8.63, 8.39], [0.52, 11.57, 8.39], [3.51, 9.59, 8.62], [-0.43, 2.53, 8.62], [5.8, 8.96, 8.69], [1.86, 11.25, 8.69], [-0.24, 7.17, 10.1], [-4.19, 4.95, 10.1], [-5.84, 6.54, 10.13], [-1.89, 5.58, 10.13], [-6.78, 7.53, 10.34], [-2.84, 4.6, 10.34], [-2.61, 3.35, 10.7], [1.33, 8.77, 10.69], [-1.04, 1.59, 10.95], [2.9, 10.53, 10.94], [-1.03, 6.3, 11.03], [-4.97, 5.82, 11.03], [4.49, 8.77, 11.3], [0.55, 11.43, 11.3], [0.79, 12.67, 11.71], [-3.15, 7.54, 11.7], [-0.16, 5.56, 11.92], [-4.1, 6.56, 11.92], [2.14, 13.02, 11.95], [-1.8, 7.19, 11.95], [3.91, 11.23, 13.27], [-0.03, 0.89, 13.27], [-1.67, 2.52, 13.3], [2.27, 9.61, 13.3], [-2.62, 3.51, 13.49], [1.32, 8.62, 13.49], [-6.34, 7.36, 13.86], [-2.39, 4.76, 13.86], [-4.74, 5.63, 14.18], [-0.8, 6.49, 14.18], [3.14, 10.34, 14.18], [-0.8, 1.78, 14.18], [0.79, 12.84, 14.51], [-3.15, 7.36, 14.51], [4.96, 8.62, 14.88], [1.02, 11.59, 14.88], [4.01, 9.61, 15.07], [0.07, 10.6, 15.07], [6.31, 8.97, 15.1], [2.37, 11.23, 15.1], [0.2, 15.27, 16.42], [-3.75, 4.93, 16.42], [-5.38, 6.56, 16.44], [-1.44, 5.56, 16.44], [-6.33, 7.55, 16.64], [-2.39, 4.58, 16.64], [-2.17, 3.32, 17.01], [1.78, 8.8, 17.01], [-0.57, 1.59, 17.33], [3.37, 10.53, 17.33], [-0.57, 6.3, 17.33], [-4.51, 5.82, 17.33], [4.96, 8.8, 17.66], [1.02, 11.41, 17.66], [1.25, 12.66, 18.03], [-2.69, 7.55, 18.03], [0.3, 13.65, 18.22], [-3.64, 6.56, 18.22], [2.6, 13.02, 18.25], [-1.34, 7.19, 18.25], [4.35, 11.22, 19.84], [0.42, 8.96, 19.74], [-1.24, 2.52, 19.73], [2.69, 9.64, 19.84], [-2.19, 3.48, 19.96], [1.77, 8.64, 20.0], [-5.88, 7.39, 20.35], [-1.94, 4.76, 20.26], [-4.29, 5.63, 20.58], [-0.34, 6.46, 20.52], [3.58, 10.33, 20.75], [-0.37, 1.79, 20.61], [1.29, 12.76, 20.77], [-2.7, 7.41, 20.78], [5.42, 8.62, 21.32], [1.5, 11.56, 21.3], [4.42, 9.52, 21.61], [0.51, 10.62, 21.52], [6.75, 9.02, 21.57], [2.81, 11.21, 21.7], [0.45, 15.35, 23.24], [-3.08, 5.42, 22.98], [-5.17, 6.47, 23.01], [-0.71, 5.08, 22.88], [-6.05, 7.52, 23.23], [-1.99, 4.57, 23.13], [-2.1, 3.27, 23.43], [2.18, 8.64, 23.37], [-0.11, 1.78, 23.77], [3.78, 10.24, 24.1], [-0.14, 6.03, 23.77], [-4.11, 5.94, 23.85], [5.83, 8.8, 24.57], [1.44, 11.2, 24.57], [1.8, 12.53, 24.94], [-2.3, 7.36, 25.15], [0.84, 13.58, 24.79], [-3.64, 7.0, 24.76], [3.21, 12.84, 24.64], [-1.19, 6.57, 24.7], [-2.64, 6.76, 37.89], [-5.0, 7.58, 36.92], [-4.62, 4.75, 36.7], [-2.24, 3.93, 36.7], [-2.64, 6.76, 35.52], [-3.43, 4.34, 34.25], [-5.4, 6.37, 34.27], [1.69, 12.01, 34.27], [-2.64, 6.77, 32.98], [-5.01, 7.58, 31.74], [-4.61, 4.74, 31.74], [-2.25, 3.94, 31.74], [-2.64, 6.77, 30.46], [-3.43, 4.33, 29.29], [-5.39, 6.37, 29.23], [1.7, 12.01, 29.25], [-2.63, 6.75, 27.85], [-4.87, 7.56, 26.71], [-4.58, 4.69, 26.88], [-2.2, 3.91, 27.0], [2.09, 5.15, 37.89], [-0.28, 5.96, 36.92], [0.11, 3.13, 36.7], [-5.39, 10.4, 36.7], [2.09, 5.15, 35.52], [1.3, 2.73, 34.25], [-0.67, 4.76, 34.27], [-1.46, 2.31, 34.27], [2.09, 5.15, 32.98], [-0.28, 5.96, 31.74], [0.11, 3.12, 31.74], [-5.4, 10.41, 31.74], [2.08, 5.15, 30.46], [1.29, 2.72, 29.27], [-0.67, 4.75, 29.26], [-1.46, 2.3, 29.29], [2.06, 5.17, 27.85], [-0.28, 5.97, 26.6], [0.1, 3.09, 26.92], [-5.41, 10.36, 26.93], [3.66, 10.0, 37.89], [1.3, 10.81, 36.92], [1.69, 7.98, 36.7], [4.07, 7.16, 36.7], [3.66, 10.0, 35.52], [2.88, 7.58, 34.25], [0.9, 9.6, 34.27], [0.12, 7.16, 34.27], [3.66, 10.0, 32.98], [1.3, 10.81, 31.74], [1.69, 7.97, 31.74], [4.06, 7.18, 31.74], [3.66, 10.0, 30.42], [2.87, 7.58, 29.29], [0.91, 9.61, 29.29], [0.11, 7.15, 29.25], [3.67, 9.99, 27.76], [1.28, 10.83, 26.68], [1.66, 8.03, 26.99], [4.03, 7.19, 26.86], [-7.37, 8.38, 37.89], [6.03, 9.19, 36.92], [-1.46, 14.45, 36.7], [0.92, 13.63, 36.7], [-7.37, 8.38, 35.52], [-0.28, 14.04, 34.25], [5.63, 7.99, 34.27], [4.85, 5.54, 34.27], [-7.37, 8.38, 32.98], [6.03, 9.19, 31.74], [-1.46, 14.44, 31.74], [0.91, 13.64, 31.74], [-7.37, 8.38, 30.42], [-0.27, 14.05, 29.3], [5.63, 7.99, 29.24], [4.83, 5.55, 29.24], [-7.36, 8.37, 27.77], [6.03, 9.18, 26.68], [-1.47, 14.42, 26.94], [0.95, 13.66, 26.93], [-1.07, 11.61, 37.89], [-3.43, 12.43, 36.92], [-3.04, 9.6, 36.7], [-0.66, 8.78, 36.7], [-1.07, 11.61, 35.52], [-1.85, 9.19, 34.25], [-3.83, 11.22, 34.27], [-4.61, 8.78, 34.27], [-1.07, 11.62, 32.98], [-3.43, 12.43, 31.74], [-3.04, 9.59, 31.74], [-0.67, 8.79, 31.74], [-1.07, 11.62, 30.43], [-1.85, 9.2, 29.27], [-3.84, 11.23, 29.26], [-4.61, 8.77, 29.25], [-1.07, 11.65, 27.8], [-3.55, 12.43, 26.74], [-3.05, 9.64, 26.92], [-0.66, 8.84, 26.95]], "relaxed_positions_A": [[-4.47, 11.34, 6.94], [-0.53, 8.87, 6.94], [-2.18, 10.6, 6.91], [-6.13, 9.61, 6.91], [-3.09, 11.61, 7.01], [-7.03, 8.6, 7.01], [1.14, 7.27, 7.17], [-2.81, 12.94, 7.16], [2.7, 5.58, 7.81], [-1.25, 14.62, 7.81], [-5.24, 10.36, 7.71], [-1.3, 9.85, 7.71], [0.3, 4.73, 7.95], [4.25, 7.38, 7.95], [-3.42, 8.63, 8.39], [0.52, 3.49, 8.39], [-4.38, 9.59, 8.62], [-0.43, 10.61, 8.62], [-2.09, 8.96, 8.69], [1.86, 3.16, 8.69], [-0.24, 15.25, 10.1], [3.7, 4.95, 10.1], [2.05, 6.54, 10.13], [-1.89, 13.66, 10.13], [1.1, 7.53, 10.34], [-2.84, 12.68, 10.34], [-2.61, 11.43, 10.7], [-6.55, 8.77, 10.69], [-1.04, 9.68, 10.95], [-4.98, 10.53, 10.94], [-1.03, 14.39, 11.03], [2.92, 5.82, 11.03], [-3.39, 8.77, 11.3], [0.55, 3.35, 11.3], [0.79, 4.59, 11.71], [4.73, 7.54, 11.7], [-0.16, 13.65, 11.92], [3.78, 6.56, 11.92], [2.14, 4.93, 11.95], [6.08, 7.19, 11.95], [-3.97, 11.23, 13.27], [-0.03, 8.97, 13.27], [-1.67, 10.6, 13.3], [-5.61, 9.61, 13.3], [-2.62, 11.59, 13.49], [-6.56, 8.62, 13.49], [1.55, 7.36, 13.86], [-2.39, 12.84, 13.86], [3.14, 5.63, 14.18], [-0.8, 14.57, 14.18], [-4.74, 10.34, 14.18], [-0.8, 9.86, 14.18], [0.79, 4.76, 14.51], [4.73, 7.36, 14.51], [-2.92, 8.62, 14.88], [1.02, 3.51, 14.88], [-3.87, 9.61, 15.07], [0.07, 2.52, 15.07], [-1.57, 8.97, 15.1], [2.37, 3.15, 15.1], [0.2, 7.19, 16.42], [4.14, 4.93, 16.42], [2.5, 6.56, 16.44], [-1.44, 13.65, 16.44], [1.55, 7.55, 16.64], [-2.39, 12.66, 16.64], [-2.17, 11.41, 17.01], [-6.11, 8.8, 17.01], [-0.57, 9.68, 17.33], [-4.51, 10.53, 17.33], [-0.57, 14.39, 17.33], [3.37, 5.82, 17.33], [-2.92, 8.8, 17.66], [1.02, 3.32, 17.66], [1.25, 4.58, 18.03], [5.19, 7.55, 18.03], [0.3, 5.56, 18.22], [4.24, 6.56, 18.22], [2.6, 4.93, 18.25], [6.54, 7.19, 18.25], [-3.54, 11.22, 19.63], [0.4, 0.9, 19.61], [-1.23, 10.6, 19.6], [-5.2, 9.63, 19.65], [-2.19, 11.58, 19.8], [-6.14, 8.63, 19.84], [1.98, 7.37, 20.21], [-1.96, 12.85, 20.1], [3.6, 5.64, 20.49], [-0.34, 14.53, 20.49], [-4.31, 10.33, 20.55], [-0.36, 9.87, 20.49], [1.29, 4.72, 20.63], [5.23, 7.36, 20.8], [-2.48, 8.61, 21.13], [1.49, 3.51, 21.13], [-3.45, 9.55, 21.41], [0.51, 2.57, 21.38], [-1.14, 8.98, 21.4], [2.82, 3.15, 21.49], [0.45, 7.15, 22.86], [4.74, 5.2, 22.74], [2.7, 6.33, 22.72], [-0.75, 13.28, 22.62], [1.86, 7.41, 22.95], [-1.93, 12.58, 22.91], [-1.92, 11.29, 23.25], [-5.75, 8.77, 23.19], [-0.11, 9.62, 23.57], [-4.1, 10.38, 23.7], [-0.18, 14.14, 23.64], [3.73, 5.81, 23.61], [-2.04, 8.75, 24.8], [1.48, 3.1, 24.81], [1.82, 4.52, 25.02], [5.54, 7.43, 24.68], [0.81, 5.43, 24.52], [4.21, 6.94, 24.42], [3.2, 4.7, 24.47], [-1.27, 14.56, 24.53], [3.42, 11.34, 6.94], [-0.53, 0.78, 6.94], [-2.18, 2.52, 6.91], [1.75, 9.61, 6.91], [-3.09, 3.52, 7.01], [0.85, 8.6, 7.01], [-6.75, 7.27, 7.17], [-2.81, 4.85, 7.16], [-5.19, 5.58, 7.81], [-1.25, 6.54, 7.81], [2.64, 10.36, 7.71], [-1.3, 1.77, 7.71], [0.3, 12.82, 7.95], [-3.64, 7.38, 7.95], [4.46, 8.63, 8.39], [0.52, 11.57, 8.39], [3.51, 9.59, 8.62], [-0.43, 2.53, 8.62], [5.8, 8.96, 8.69], [1.86, 11.25, 8.69], [-0.24, 7.17, 10.1], [-4.19, 4.95, 10.1], [-5.84, 6.54, 10.13], [-1.89, 5.58, 10.13], [-6.78, 7.53, 10.34], [-2.84, 4.6, 10.34], [-2.61, 3.35, 10.7], [1.33, 8.77, 10.69], [-1.04, 1.59, 10.95], [2.9, 10.53, 10.94], [-1.03, 6.3, 11.03], [-4.97, 5.82, 11.03], [4.49, 8.77, 11.3], [0.55, 11.43, 11.3], [0.79, 12.67, 11.71], [-3.15, 7.54, 11.7], [-0.16, 5.56, 11.92], [-4.1, 6.56, 11.92], [2.14, 13.02, 11.95], [-1.8, 7.19, 11.95], [3.91, 11.23, 13.27], [-0.03, 0.89, 13.27], [-1.67, 2.52, 13.3], [2.27, 9.61, 13.3], [-2.62, 3.51, 13.49], [1.32, 8.62, 13.49], [-6.34, 7.36, 13.86], [-2.39, 4.76, 13.86], [-4.74, 5.63, 14.18], [-0.8, 6.49, 14.18], [3.14, 10.34, 14.18], [-0.8, 1.78, 14.18], [0.79, 12.84, 14.51], [-3.15, 7.36, 14.51], [4.96, 8.62, 14.88], [1.02, 11.59, 14.88], [4.01, 9.61, 15.07], [0.07, 10.6, 15.07], [6.31, 8.97, 15.1], [2.37, 11.23, 15.1], [0.2, 15.27, 16.42], [-3.75, 4.93, 16.42], [-5.38, 6.56, 16.44], [-1.44, 5.56, 16.44], [-6.33, 7.55, 16.64], [-2.39, 4.58, 16.64], [-2.17, 3.32, 17.01], [1.78, 8.8, 17.01], [-0.57, 1.59, 17.33], [3.37, 10.53, 17.33], [-0.57, 6.3, 17.33], [-4.51, 5.82, 17.33], [4.96, 8.8, 17.66], [1.02, 11.41, 17.66], [1.25, 12.66, 18.03], [-2.69, 7.55, 18.03], [0.3, 13.65, 18.22], [-3.64, 6.56, 18.22], [2.6, 13.02, 18.25], [-1.34, 7.19, 18.25], [4.34, 11.21, 19.67], [0.4, 8.98, 19.59], [-1.24, 2.53, 19.61], [2.69, 9.63, 19.68], [-2.2, 3.5, 19.81], [1.75, 8.63, 19.85], [-5.91, 7.37, 20.21], [-1.97, 4.77, 20.1], [-4.3, 5.64, 20.5], [-0.35, 6.44, 20.46], [3.58, 10.33, 20.6], [-0.37, 1.8, 20.5], [1.29, 12.79, 20.68], [-2.68, 7.38, 20.71], [5.41, 8.62, 21.2], [1.5, 11.57, 21.17], [4.42, 9.53, 21.46], [0.52, 10.61, 21.38], [6.75, 9.02, 21.44], [2.82, 11.22, 21.54], [0.43, 15.3, 22.93], [-3.11, 5.36, 22.72], [-5.17, 6.44, 22.76], [-0.74, 5.16, 22.59], [-6.06, 7.48, 22.98], [-1.98, 4.55, 22.89], [-2.04, 3.27, 23.23], [2.17, 8.68, 23.19], [-0.11, 1.68, 23.61], [3.79, 10.28, 23.9], [-0.17, 6.02, 23.58], [-4.12, 5.91, 23.62], [5.77, 8.78, 24.3], [1.46, 11.16, 24.32], [1.78, 12.5, 24.69], [-2.33, 7.32, 24.97], [0.82, 13.53, 24.51], [-3.66, 6.98, 24.5], [3.2, 12.8, 24.39], [-1.25, 6.46, 24.52], [-2.63, 6.73, 37.64], [-4.99, 7.54, 36.67], [-4.6, 4.72, 36.44], [-2.22, 3.9, 36.44], [-2.63, 6.73, 35.26], [-3.42, 4.31, 34.0], [-5.39, 6.34, 34.02], [1.71, 11.97, 34.01], [-2.63, 6.73, 32.73], [-4.99, 7.54, 31.49], [-4.6, 4.71, 31.49], [-2.23, 3.91, 31.49], [-2.62, 6.73, 30.18], [-3.42, 4.3, 29.03], [-5.37, 6.34, 28.99], [1.71, 11.98, 28.99], [-2.61, 6.72, 27.59], [-4.89, 7.53, 26.44], [-4.58, 4.7, 26.63], [-2.18, 3.91, 26.75], [2.1, 5.11, 37.64], [-0.26, 5.92, 36.67], [0.13, 3.1, 36.44], [-5.37, 10.36, 36.44], [2.1, 5.11, 35.26], [1.31, 2.69, 34.0], [-0.66, 4.72, 34.02], [-1.44, 2.28, 34.01], [2.1, 5.12, 32.73], [-0.27, 5.92, 31.49], [0.13, 3.09, 31.49], [-5.39, 10.37, 31.49], [2.09, 5.12, 30.18], [1.31, 2.69, 29.01], [-0.65, 4.72, 29.0], [-1.45, 2.27, 29.03], [2.08, 5.13, 27.57], [-0.26, 5.92, 26.37], [0.12, 3.06, 26.65], [-5.4, 10.32, 26.67], [3.68, 9.96, 37.64], [1.32, 10.77, 36.67], [1.71, 7.95, 36.44], [4.09, 7.13, 36.44], [3.68, 9.96, 35.26], [2.89, 7.54, 34.0], [0.92, 9.57, 34.02], [0.13, 7.13, 34.01], [3.68, 9.97, 32.73], [1.31, 10.77, 31.49], [1.71, 7.94, 31.49], [4.07, 7.14, 31.49], [3.68, 9.96, 30.14], [2.89, 7.55, 29.03], [0.92, 9.58, 29.03], [0.12, 7.12, 29.0], [3.67, 9.96, 27.46], [1.28, 10.76, 26.42], [1.67, 7.94, 26.75], [4.05, 7.12, 26.62], [-7.36, 8.35, 37.64], [6.05, 9.16, 36.67], [-1.45, 14.41, 36.44], [0.93, 13.6, 36.44], [-7.36, 8.35, 35.26], [-0.26, 14.01, 34.0], [5.65, 7.95, 34.02], [4.86, 5.51, 34.01], [-7.36, 8.35, 32.73], [6.04, 9.16, 31.49], [-1.45, 14.41, 31.49], [0.92, 13.61, 31.49], [-7.36, 8.35, 30.15], [-0.26, 14.01, 29.0], [5.64, 7.96, 28.99], [4.84, 5.51, 29.0], [-7.34, 8.34, 27.51], [6.04, 9.18, 26.42], [-1.47, 14.39, 26.66], [0.96, 13.63, 26.66], [-1.05, 11.58, 37.64], [-3.41, 12.39, 36.67], [-3.02, 9.56, 36.44], [-0.64, 8.75, 36.44], [-1.05, 11.58, 35.26], [-1.84, 9.16, 34.0], [-3.81, 11.19, 34.02], [-4.6, 8.74, 34.01], [-1.05, 11.58, 32.73], [-3.42, 12.39, 31.49], [-3.02, 9.56, 31.49], [-0.66, 8.76, 31.49], [-1.05, 11.59, 30.16], [-1.84, 9.16, 29.01], [-3.82, 11.2, 29.0], [-4.6, 8.74, 28.99], [-1.06, 11.6, 27.53], [-3.47, 12.38, 26.5], [-3.01, 9.6, 26.65], [-0.65, 8.79, 26.67]], "largest_force_eV_per_A": 0.051}, "notes_on_the_results": {"warnings": ["Alone, the slab of NdB₃O₆ carries a field, by which its bare levels were moved 0.13 eV."]}, "run_times": ["structure search with the learned potential PET-MAD and D3 (340 atoms): 1,672 s on 16 vCPUs (AMD EPYC).", "r²SCAN+rVV10 potentials and edges of a bulk crystal in our DFT code (20 atoms): 10 s on 16 vCPUs (AMD EPYC).", "HSE06 band edges of a bulk crystal in our DFT code (20 atoms): 57 s on 16 vCPUs (AMD EPYC).", "r²SCAN+rVV10 relaxation of a slab in our DFT code, 5 runs (100 to 340 atoms): 231 to 3,637 s each on 16 vCPUs (AMD EPYC).", "r²SCAN+rVV10 single point of a slab in our DFT code, 5 runs (100 to 340 atoms): 68 to 496 s each on 16 vCPUs (AMD EPYC, Intel Xeon)."]}